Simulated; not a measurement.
{"material": "Im-3m Cs(110) on Pm-3m LaAlO₃(110)", "family": "metals on semiconductors and insulators", "design": {"substrate": "LaAlO3 Pm-3m", "film": "Cs", "fit": 1}, "method": "One abrupt interface between two stoichiometric slabs in vacuum, at 0 K, with the film strained to the substrate. Indices are on the axes of each space group's standard setting. Each crystal was relaxed beforehand in r²SCAN+rVV10 in VASP. The learned potential PET-MAD ranked its faces and endings, and with D3 chose the arrangement, and but for magnetic metals and some other magnets set the film's thinning and inner displacements and each slab's far face, which DFT holds as they are. r²SCAN+rVV10 in our DFT code (PAW, 480 eV, dipole correction) relaxed up to 6 Å on each side of the interface, and the same atoms of each slab alone, for up to three pairs of endings. The values are those of the pair with the highest work of separation less the cost of its two cuts, which is the potential's less what the bare slabs gain in DFT. Band edges are those of the unstrained bulk crystals in HSE06, plus any spin–orbit shift from r²SCAN in VASP, lined up by the atoms' potentials in each slab's middle, and followed to the interface along any field there.", "check_against_measurements": {"summary": "The barriers were compared with published measurements on 249 pairs, whatever face was measured and with a pair's two barriers related by its measured gap, and were 0.45 eV off for electrons and 0.53 for holes (root mean square), with the largest misses on wide gaps. Their differences between two substrates under one metal beat predicting none, though for electrons only narrowly without the gaps of over 5 eV, but those between two metals on one substrate didn't: they were 0.44 eV off against 0.38, though 70% of those measured at 0.2 eV or more had the right sign. The works were compared with those of 62 pairs, mostly from liquid drops on ceramics or glass and then raised by 28% (the median by which the solid metals' calculated surface energies exceed their liquids' measured surface tensions), and were 0.76 J/m² too high on average, most of all on nitrides, SiC and diamond, and their differences were worse than predicting none (1.04 against 0.54 J/m²). The dipole is unchecked. Where two metals' barriers were calculated to differ by 0.65 eV or more, the measured difference was typically a third of that, so a ranking of metals is the calculation's, and may not hold in real contacts. The 25 electron barriers that were calculated at 0.6 eV or less, with 1.5 eV or more for holes, were 0.5 eV too low on average. About a fifth of the library was added after this comparison: most of its magnets, ordered alloys and semimetals, every crystal of over 24 atoms, and those with Pr, Nd or a noble gas. Eleven electron barriers with those metals, seven of them Cr's, were then 0.77 eV off, or 0.43 without Cr on BN, which was 2.2 eV too low. Three more were stopped unfinished.", "properties": {"electron barrier": {"bar": "missed, with an error in a change of substrate of 0.63 eV, against a bar of 0.40 and 1.31 for predicting no change", "least_change_taken_as_resolved": "0.65 eV"}, "hole barrier": {"bar": "missed, with an error in a change of substrate of 0.80 eV, against a bar of 0.40 and 1.71 for predicting no change", "least_change_taken_as_resolved": "0.8 eV"}}, "failed": {"a barrier's change between two metals on one substrate": "an error of 0.44 eV, against a bar of 0.40 and 0.38 for predicting no change", "work of separation": "an error in a change of 1.04 J/m², against a bar of 0.45 and 0.54 for predicting no change"}}, "known_limit": "Against measurements of liquid metals on crystals with a gap, this method's works of separation did worse than predicting no change. They are those of ideal, clean faces, and can be many times the measured ones, above all on diamond, SiC and nitrides.", "warnings": ["Nothing tests how far the two crystals would react in time, or whether this interface could be grown. Other faces, endings or oxygen contents can give very different values."], "caution": "Some of these results are doubtful; see the notes after them.", "substrate": {"formula": "LaAlO3", "space_group": "Pm-3m", "lattice_lengths_A": [3.775, 3.775, 3.775], "face": "(110)", "cells_in_the_ending": 1, "outer_planes_before_relaxing": "O, LaAlO at 1.3 Å, O₂ at 2.7 Å (the cut goes through a plane of O₂, and leaves it partly filled, with O)", "on_the_relaxed_bare_face": "each element's outermost atom lies at a depth of 0.0 Å for O, 0.9 Å for La and 1.1 Å for Al", "hse06_gap_eV": 4.87, "r2scan_rvv10_gap_without_spin_orbit_coupling_eV": 4.0, "spin_orbit_coupling_included": true, "bare_ionisation_energy_eV": 7.4, "bare_electron_affinity_eV": 2.53}, "film": {"formula": "Cs", "space_group": "Im-3m", "lattice_lengths_A": [6.161, 6.161, 6.161], "face": "(110)", "cells_in_the_ending": 1, "outer_planes_before_relaxing": "Cs, Cs at 4.4 Å", "note": "The lattice lengths are the unstrained crystal's, and the bare levels the strained film's.", "bare_work_function_eV": 2.09}, "fit": "3 cells of Cs(110) on 4 of LaAlO₃(110), with [1-1-1] along [1-10], in 80.6 Å² and 149 atoms; the film is strained by +0.1% and +0.1% in the plane and +0.0% along its normal", "values": {"electron_barrier_eV": 0.22, "hole_barrier_eV": 4.65, "work_of_separation_J_per_m2": 0.51, "shortest_distance_across_A": 2.85, "interface_dipole_eV": -0.65}, "standard_errors": {}, "definitions": {"electron_barrier_eV": "The substrate's conduction edge less the Fermi level.", "hole_barrier_eV": "The Fermi level less the substrate's valence edge.", "work_of_separation_J_per_m2": "The energy to part the interface into two relaxed slabs, with the film still strained.", "shortest_distance_across_A": "The shortest distance between an atom of the substrate and one of the film.", "interface_dipole_eV": "How far joining raises the film's levels against the substrate's, from where a common vacuum level puts them."}, "search": ["the learned potential PET-MAD, with D3's dispersion, relaxed 32 placings, and has a work of separation of 0.68 J/m² for this one", "LaAlO₃ ends, before relaxing and in one cell of its face, in O, LaAlO at 1.3 Å, O₂ at 2.7 Å (the cut goes through a plane of O₂, and leaves it partly filled, with O)"], "other_endings": [], "bonding": "shortest distance across 2.85 Å (Cs–O, the film's atom first); contacts within 1.17 times their covalent radii and 0.7 Å of both atoms' shortest: Cs–O 9.9 per nm² at 2.85–3.49 Å", "structure": {"cell_A": [[0.0, 5.338, 0.0], [-15.099, 0.0, 0.0], [0.0, 0.0, 43.2]], "symbols": "O La Al O O O La Al O O O La Al O O O La Al O O O La Al O O O La Al O O O La Al O O O La Al O O O La Al O O O La Al O O O La Al O O O La Al O O O La Al O O O La Al O O O La Al O O O La Al O O O La Al O O O La Al O O O La Al O O O La Al O O O La Al O O O La Al O O O La Al O O O La Al O O O La Al O O O La Al O O O La Al O O O La Al O O Cs Cs Cs Cs Cs Cs Cs Cs Cs", "substrate_atoms": 140, "positions_from_the_learned_potential_A": [[-9.44, 4.32, 7.07], [-11.32, 5.28, 8.03], [-9.44, 2.82, 8.14], [-11.32, 2.53, 7.97], [-9.44, 1.28, 9.27], [-9.44, 3.9, 9.59], [-11.33, 2.65, 10.78], [-9.44, 0.0, 10.75], [-11.32, 0.02, 10.75], [-9.44, 4.06, 12.16], [-9.44, 1.38, 12.04], [-11.32, 0.0, 13.43], [-9.44, 2.67, 13.43], [-11.32, 2.67, 13.43], [-9.44, 1.33, 14.76], [-9.44, 4.0, 14.76], [-11.32, 2.67, 16.1], [-9.44, 0.0, 16.1], [-11.32, 0.0, 16.1], [-9.44, 4.0, 17.43], [-9.44, 1.33, 17.43], [-11.32, 0.0, 18.76], [-9.44, 2.67, 18.76], [-11.32, 2.67, 18.76], [-9.45, 1.37, 20.18], [-9.44, 4.02, 20.11], [-11.33, 2.66, 21.38], [-9.44, 5.34, 21.45], [-11.32, 0.01, 21.5], [-9.44, 3.93, 22.71], [-9.45, 1.28, 22.97], [-11.32, 5.27, 24.09], [-9.43, 2.8, 24.11], [-11.32, 2.49, 24.36], [-9.43, 4.23, 25.3], [-5.66, 4.32, 7.07], [-7.55, 5.28, 8.03], [-5.66, 2.82, 8.14], [-7.55, 2.53, 7.97], [-5.66, 1.28, 9.27], [-5.66, 3.9, 9.59], [-7.55, 2.65, 10.78], [-5.66, 0.0, 10.75], [-7.55, 0.02, 10.75], [-5.66, 4.06, 12.16], [-5.66, 1.38, 12.04], [-7.55, 0.0, 13.43], [-5.66, 2.67, 13.43], [-7.55, 2.67, 13.43], [-5.66, 1.33, 14.76], [-5.66, 4.0, 14.76], [-7.55, 2.67, 16.1], [-5.66, 0.0, 16.1], [-7.55, 0.0, 16.1], [-5.66, 4.0, 17.43], [-5.66, 1.33, 17.43], [-7.55, 0.0, 18.76], [-5.66, 2.67, 18.76], [-7.55, 2.67, 18.76], [-5.66, 1.37, 20.19], [-5.67, 4.04, 20.09], [-7.55, 2.66, 21.37], [-5.66, 5.34, 21.46], [-7.56, 0.02, 21.49], [-5.7, 3.91, 22.67], [-5.67, 1.26, 22.98], [-7.55, 5.27, 24.08], [-5.66, 2.8, 24.08], [-7.55, 2.47, 24.36], [-5.69, 4.26, 25.23], [-1.89, 4.32, 7.07], [-3.77, 5.28, 8.03], [-1.89, 2.82, 8.14], [-3.77, 2.53, 7.97], [-1.89, 1.28, 9.27], [-1.89, 3.9, 9.59], [-3.78, 2.65, 10.78], [-1.89, 0.0, 10.75], [-3.77, 0.02, 10.75], [-1.89, 4.06, 12.16], [-1.89, 1.38, 12.04], [-3.77, 0.0, 13.43], [-1.89, 2.67, 13.43], [-3.77, 2.67, 13.43], [-1.89, 1.33, 14.76], [-1.89, 4.0, 14.76], [-3.77, 2.67, 16.1], [-1.89, 0.0, 16.1], [-3.77, 0.0, 16.1], [-1.89, 4.0, 17.43], [-1.89, 1.33, 17.43], [-3.77, 0.0, 18.76], [-1.89, 2.67, 18.76], [-3.77, 2.67, 18.76], [-1.89, 1.38, 20.19], [-1.88, 4.04, 20.09], [-3.78, 2.66, 21.39], [-1.89, 5.34, 21.46], [-3.78, 5.34, 21.52], [-1.86, 3.91, 22.67], [-1.88, 1.26, 22.98], [-3.77, 5.25, 24.15], [-1.88, 2.8, 24.08], [-3.77, 2.54, 24.25], [-1.87, 4.27, 25.23], [-13.21, 4.32, 7.07], [-15.1, 5.28, 8.03], [-13.21, 2.82, 8.14], [-15.1, 2.53, 7.97], [-13.21, 1.28, 9.27], [-13.21, 3.9, 9.59], [-0.0, 2.65, 10.78], [-13.21, 0.0, 10.75], [-15.1, 0.02, 10.75], [-13.21, 4.06, 12.16], [-13.21, 1.38, 12.04], [0.0, 0.0, 13.43], [-13.21, 2.67, 13.43], [0.0, 2.67, 13.43], [-13.21, 1.33, 14.76], [-13.21, 4.0, 14.76], [0.0, 2.67, 16.1], [-13.21, 0.0, 16.1], [0.0, 0.0, 16.1], [-13.21, 4.0, 17.43], [-13.21, 1.33, 17.43], [0.0, 0.0, 18.76], [-13.21, 2.67, 18.76], [0.0, 2.67, 18.76], [-13.2, 1.37, 20.18], [-13.21, 4.03, 20.11], [-0.0, 2.66, 21.37], [-13.21, 0.0, 21.45], [-15.09, 0.02, 21.5], [-13.21, 3.93, 22.7], [-13.2, 1.28, 22.97], [-15.09, 5.28, 24.07], [-13.22, 2.8, 24.11], [-15.1, 2.49, 24.33], [-13.21, 4.24, 25.29], [-1.52, 0.06, 36.13], [-14.1, 1.84, 31.78], [-0.51, 3.59, 27.62], [-11.59, 3.62, 36.13], [-9.07, 0.06, 31.78], [-11.34, 3.3, 27.48], [-6.55, 1.84, 36.13], [-4.04, 3.62, 31.78], [-7.16, 3.27, 27.5]], "relaxed_positions_A": [[-9.44, 4.32, 7.07], [-11.32, 5.28, 8.03], [-9.44, 2.82, 8.14], [-11.32, 2.53, 7.97], [-9.44, 1.28, 9.27], [-9.44, 3.9, 9.59], [-11.33, 2.65, 10.78], [-9.44, 0.0, 10.75], [-11.32, 0.02, 10.75], [-9.44, 4.06, 12.16], [-9.44, 1.38, 12.04], [-11.32, 0.0, 13.43], [-9.44, 2.67, 13.43], [-11.32, 2.67, 13.43], [-9.44, 1.33, 14.76], [-9.44, 4.0, 14.76], [-11.32, 2.67, 16.1], [-9.44, 0.0, 16.1], [-11.32, 0.0, 16.1], [-9.44, 4.0, 17.43], [-9.44, 1.33, 17.43], [-11.32, 0.0, 18.76], [-9.44, 2.67, 18.76], [-11.32, 2.67, 18.76], [-9.45, 1.38, 20.16], [-9.43, 4.05, 20.05], [-11.32, 2.64, 21.45], [-9.44, 5.33, 21.45], [-11.32, 0.01, 21.47], [-9.42, 3.91, 22.65], [-9.45, 1.27, 22.92], [-11.32, 5.28, 24.15], [-9.43, 2.79, 24.09], [-11.33, 2.58, 24.17], [-9.43, 4.22, 25.23], [-5.66, 4.32, 7.07], [-7.55, 5.28, 8.03], [-5.66, 2.82, 8.14], [-7.55, 2.53, 7.97], [-5.66, 1.28, 9.27], [-5.66, 3.9, 9.59], [-7.55, 2.65, 10.78], [-5.66, 0.0, 10.75], [-7.55, 0.02, 10.75], [-5.66, 4.06, 12.16], [-5.66, 1.38, 12.04], [-7.55, 0.0, 13.43], [-5.66, 2.67, 13.43], [-7.55, 2.67, 13.43], [-5.66, 1.33, 14.76], [-5.66, 4.0, 14.76], [-7.55, 2.67, 16.1], [-5.66, 0.0, 16.1], [-7.55, 0.0, 16.1], [-5.66, 4.0, 17.43], [-5.66, 1.33, 17.43], [-7.55, 0.0, 18.76], [-5.66, 2.67, 18.76], [-7.55, 2.67, 18.76], [-5.67, 1.39, 20.17], [-5.67, 4.07, 20.03], [-7.55, 2.65, 21.43], [-5.66, 5.34, 21.45], [-7.55, 0.03, 21.45], [-5.67, 3.89, 22.6], [-5.66, 1.25, 22.94], [-7.58, 5.29, 24.14], [-5.66, 2.81, 24.04], [-7.53, 2.54, 24.19], [-5.68, 4.26, 25.17], [-1.89, 4.32, 7.07], [-3.77, 5.28, 8.03], [-1.89, 2.82, 8.14], [-3.77, 2.53, 7.97], [-1.89, 1.28, 9.27], [-1.89, 3.9, 9.59], [-3.78, 2.65, 10.78], [-1.89, 0.0, 10.75], [-3.77, 0.02, 10.75], [-1.89, 4.06, 12.16], [-1.89, 1.38, 12.04], [-3.77, 0.0, 13.43], [-1.89, 2.67, 13.43], [-3.77, 2.67, 13.43], [-1.89, 1.33, 14.76], [-1.89, 4.0, 14.76], [-3.77, 2.67, 16.1], [-1.89, 0.0, 16.1], [-3.77, 0.0, 16.1], [-1.89, 4.0, 17.43], [-1.89, 1.33, 17.43], [-3.77, 0.0, 18.76], [-1.89, 2.67, 18.76], [-3.77, 2.67, 18.76], [-1.89, 1.39, 20.16], [-1.88, 4.07, 20.03], [-3.77, 2.64, 21.43], [-1.89, 5.34, 21.45], [-3.78, 5.36, 21.44], [-1.88, 3.89, 22.6], [-1.89, 1.25, 22.94], [-3.77, 5.28, 24.22], [-1.89, 2.8, 24.04], [-3.78, 2.57, 24.16], [-1.87, 4.26, 25.17], [-13.21, 4.32, 7.07], [-15.1, 5.28, 8.03], [-13.21, 2.82, 8.14], [-15.1, 2.53, 7.97], [-13.21, 1.28, 9.27], [-13.21, 3.9, 9.59], [-0.0, 2.65, 10.78], [-13.21, 0.0, 10.75], [-15.1, 0.02, 10.75], [-13.21, 4.06, 12.16], [-13.21, 1.38, 12.04], [0.0, 0.0, 13.43], [-13.21, 2.67, 13.43], [0.0, 2.67, 13.43], [-13.21, 1.33, 14.76], [-13.21, 4.0, 14.76], [0.0, 2.67, 16.1], [-13.21, 0.0, 16.1], [0.0, 0.0, 16.1], [-13.21, 4.0, 17.43], [-13.21, 1.33, 17.43], [0.0, 0.0, 18.76], [-13.21, 2.67, 18.76], [0.0, 2.67, 18.76], [-13.2, 1.38, 20.16], [-13.21, 4.06, 20.05], [-0.0, 2.65, 21.42], [-13.21, -0.0, 21.44], [-15.1, 0.03, 21.45], [-13.23, 3.91, 22.64], [-13.2, 1.26, 22.92], [-15.08, 5.29, 24.13], [-13.22, 2.8, 24.08], [-15.11, 2.55, 24.18], [-13.22, 4.23, 25.22], [-1.39, -0.06, 36.3], [-13.97, 1.72, 31.95], [-0.58, 3.5, 27.59], [-11.45, 3.5, 36.3], [-8.94, -0.06, 31.95], [-11.35, 3.43, 27.46], [-6.42, 1.72, 36.3], [-3.9, 3.5, 31.95], [-7.02, 3.3, 27.54]], "largest_force_eV_per_A": 0.043}, "notes_on_the_results": {"warnings": ["LaAlO₃'s bare levels, and so the dipole, are those of its partly filled plane, and may be far from a real surface's. So may the line-up, where the crystals hardly bond.", "The joined cell has rearranged, moving an atom of Cs in Cs by 2.0 Å, and another search could end elsewhere."]}, "run_times": ["structure search with the learned potential PET-MAD and D3 (149 atoms): 385 s on 16 vCPUs (Intel Xeon).", "r²SCAN+rVV10 potentials and edges of a bulk crystal in our DFT code (5 atoms): 4 s on 16 vCPUs (AMD EPYC).", "HSE06 band edges of a bulk crystal in our DFT code (5 atoms): 5 s on 16 vCPUs (AMD EPYC).", "r²SCAN+rVV10 relaxation of a slab in our DFT code, 2 runs (9 to 149 atoms): 27 to 2,907 s each on 16 vCPUs (AMD EPYC).", "r²SCAN+rVV10 single point of a slab in our DFT code, 2 runs (9 to 149 atoms): 53 to 1,426 s each on 16 vCPUs (Intel Xeon).", "r²SCAN+rVV10 relaxation of a slab in our DFT code (140 atoms): 184 s on 16 vCPUs (AMD EPYC).", "r²SCAN+rVV10 single point of a slab in our DFT code (140 atoms): 249 s on 16 vCPUs (AMD EPYC)."]}